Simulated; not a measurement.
{"material": "P4/mbm Mo₃B₂(100) on Fdd2 Ba₃P₄(110)", "family": "metals on semiconductors and insulators", "design": {"substrate": "Ba3P4", "film": "Mo3B2", "fit": 1}, "method": "One abrupt interface between two stoichiometric slabs in vacuum, at 0 K, with the film strained to the substrate. Indices are on the axes of each space group's standard setting. Each crystal was relaxed beforehand in r²SCAN+rVV10 in VASP. The learned potential PET-MAD ranked its faces and endings, and with D3 chose the arrangement, and but for magnetic metals and some other magnets set the film's thinning and inner displacements and each slab's far face, which DFT holds as they are. r²SCAN+rVV10 in our DFT code (PAW, 480 eV, dipole correction) relaxed up to 6 Å on each side of the interface, and the same atoms of each slab alone, for up to three pairs of endings. The values are those of the pair with the highest work of separation less the cost of its two cuts, which is the potential's less what the bare slabs gain in DFT. Band edges are those of the unstrained bulk crystals in HSE06, plus any spin–orbit shift from r²SCAN in VASP, lined up by the atoms' potentials in each slab's middle, and followed to the interface along any field there.", "check_against_measurements": {"summary": "The barriers were compared with published measurements on 249 pairs, whatever face was measured and with a pair's two barriers related by its measured gap, and were 0.45 eV off for electrons and 0.53 for holes (root mean square), with the largest misses on wide gaps. Their differences between two substrates under one metal beat predicting none, though for electrons only narrowly without the gaps of over 5 eV, but those between two metals on one substrate didn't: they were 0.44 eV off against 0.38, though 70% of those measured at 0.2 eV or more had the right sign. The works were compared with those of 62 pairs, mostly from liquid drops on ceramics or glass and then raised by 28% (the median by which the solid metals' calculated surface energies exceed their liquids' measured surface tensions), and were 0.76 J/m² too high on average, most of all on nitrides, SiC and diamond, and their differences were worse than predicting none (1.04 against 0.54 J/m²). The dipole is unchecked. Where two metals' barriers were calculated to differ by 0.65 eV or more, the measured difference was typically a third of that, so a ranking of metals is the calculation's, and may not hold in real contacts. The 25 electron barriers that were calculated at 0.6 eV or less, with 1.5 eV or more for holes, were 0.5 eV too low on average. About a fifth of the library was added after this comparison: most of its magnets, ordered alloys and semimetals, every crystal of over 24 atoms, and those with Pr, Nd or a noble gas. Eleven electron barriers with those metals, seven of them Cr's, were then 0.77 eV off, or 0.43 without Cr on BN, which was 2.2 eV too low. Three more were stopped unfinished.", "properties": {"electron barrier": {"bar": "missed, with an error in a change of substrate of 0.63 eV, against a bar of 0.40 and 1.31 for predicting no change", "least_change_taken_as_resolved": "0.65 eV"}, "hole barrier": {"bar": "missed, with an error in a change of substrate of 0.80 eV, against a bar of 0.40 and 1.71 for predicting no change", "least_change_taken_as_resolved": "0.8 eV"}}, "failed": {"a barrier's change between two metals on one substrate": "an error of 0.44 eV, against a bar of 0.40 and 0.38 for predicting no change", "work of separation": "an error in a change of 1.04 J/m², against a bar of 0.45 and 0.54 for predicting no change"}}, "known_limit": "Against measurements of liquid metals on crystals with a gap, this method's works of separation did worse than predicting no change. They are those of ideal, clean faces, and can be many times the measured ones, above all on diamond, SiC and nitrides. Our DFT code often warns that a k-mesh, which is shifted off Γ, lacks the crystal's symmetry. For 107 bulk crystals with that warning, the HSE06 gaps were within 0.1 eV of VASP's. Its effect on the slabs is untested.", "warnings": ["Nothing tests how far the two crystals would react in time, or whether this interface could be grown. Other faces, endings or oxygen contents can give very different values."], "caution": "Some of these results are doubtful; see the notes after them.", "substrate": {"formula": "Ba3P4", "space_group": "Fdd2", "lattice_lengths_A": [14.824, 18.217, 6.184], "face": "(110)", "cells_in_the_ending": 1, "outer_planes_before_relaxing": "P, Ba₂ at 0.7 Å, P₃ at 1.8 Å, Ba₂ at 2.6 Å", "on_the_relaxed_bare_face": "each element's outermost atom lies at a depth of 0.0 Å for Ba and 0.8 Å for P", "hse06_gap_eV": 1.07, "r2scan_rvv10_gap_without_spin_orbit_coupling_eV": 0.64, "spin_orbit_coupling_included": true, "bare_ionisation_energy_eV": 2.6, "bare_electron_affinity_eV": 1.53}, "film": {"formula": "Mo3B2", "space_group": "P4/mbm", "lattice_lengths_A": [6.01, 6.01, 3.142], "face": "(100)", "cells_in_the_ending": 1, "outer_planes_before_relaxing": "Mo, B at 0.7 Å, Mo at 1.0 Å, Mo at 2.0 Å", "on_the_relaxed_bare_face": "each element's outermost atom lies at a depth of 0.0 Å for Mo and 0.7 Å for B", "note": "The lattice lengths are the unstrained crystal's, and the bare levels the strained film's.", "bare_work_function_eV": 3.83}, "fit": "4 cells of Mo₃B₂(100) on 1 of Ba₃P₄(110), with [001] along [001], in 72.6 Å² and 136 atoms; the film is strained by −1.6% and −2.3% in the plane and +1.4% along its normal", "values": {"electron_barrier_eV": 0.87, "hole_barrier_eV": 0.2, "work_of_separation_J_per_m2": 2.58, "shortest_distance_across_A": 2.34, "interface_dipole_eV": 1.43}, "standard_errors": {"electron_barrier_eV": 0.2, "hole_barrier_eV": 0.2, "interface_dipole_eV": 0.2}, "definitions": {"electron_barrier_eV": "The substrate's conduction edge less the Fermi level.", "hole_barrier_eV": "The Fermi level less the substrate's valence edge.", "work_of_separation_J_per_m2": "The energy to part the interface into two relaxed slabs, with the film still strained.", "shortest_distance_across_A": "The shortest distance between an atom of the substrate and one of the film.", "interface_dipole_eV": "How far joining raises the film's levels against the substrate's, from where a common vacuum level puts them.", "standard_errors": "Rough allowances for tied endings, a field in a slab, charge in r²SCAN's bands or a semimetal's gap on the k-mesh. They aren't statistical, and leave out the method's own error."}, "search": ["the learned potential PET-MAD, with D3's dispersion, relaxed 48 placings of 3 pairs of endings, and has a work of separation of 2.55 J/m² for this one", "Ba₃P₄ ends, before relaxing and in one cell of its face, in P, Ba₂ at 0.7 Å, P₃ at 1.8 Å, Ba₂ at 2.6 Å", "Mo₃B₂ ends, before relaxing and in one cell of its face, in Mo, B at 0.7 Å, Mo at 1.0 Å, Mo at 2.0 Å"], "other_endings": ["in the same DFT with Mo₃B₂ ending in Mo, B at 0.4 Å, Mo at 1.0 Å, B at 1.7 Å, which ranks 0.16 J/m² behind: electron barrier 0.79 eV, hole barrier 0.28 eV, dipole +2.24 eV and work of separation 2.20 J/m², with a bare work function of 4.56 eV for Mo₃B₂ and Mo–P nearest across (its joined cell's furthest atom, of P, moved 1.95 Å; less sure, for charge in r²SCAN's own bands, a rearranged joined cell, a rearranged bare slab and the start of a reaction or of mixing)", "in the same DFT with Mo₃B₂ ending in B, Mo at 0.4 Å, Mo at 1.3 Å, B at 1.7 Å, which ranks 0.79 J/m² behind: electron barrier 0.44 eV, hole barrier 0.63 eV, dipole +2.75 eV and work of separation 1.79 J/m², with a bare work function of 4.72 eV for Mo₃B₂ and B–P nearest across (its joined cell's furthest atom, of P, moved 1.68 Å; less sure, for a rearranged joined cell, a rearranged bare slab and the start of a reaction or of mixing)"], "bonding": "shortest distance across 2.34 Å (Mo–P, the film's atom first); contacts within 1.17 times their covalent radii and 0.7 Å of both atoms' shortest: Mo–P 11.0 per nm² at 2.34–2.91 Å, B–Ba 4.1 per nm² at 3.02–3.20 Å, Mo–Ba 2.8 per nm² at 3.45–3.46 Å", "structure": {"cell_A": [[6.184, 0.0, 0.0], [0.0, 11.743, 0.0], [0.0, 0.0, 48.0]], "symbols": "P Ba Ba P P P Ba Ba P P P Ba Ba P P Ba Ba P P P Ba Ba P P P Ba Ba P P Ba Ba P P P Ba Ba P P P Ba Ba P P Ba Ba P P P Ba Ba P P P Ba Ba P B Mo Mo B Mo B Mo Mo B Mo B Mo Mo B Mo B Mo Mo B Mo B Mo Mo B Mo B Mo Mo B Mo B Mo Mo B Mo B Mo Mo B Mo B Mo Mo B Mo B Mo Mo B Mo B Mo Mo B Mo B Mo Mo B Mo B Mo Mo B Mo B Mo Mo B Mo B Mo Mo B Mo B Mo Mo B Mo", "substrate_atoms": 56, "positions_from_the_learned_potential_A": [[0.3, 8.52, 6.54], [0.13, 11.53, 7.25], [1.53, 5.77, 7.27], [1.63, 8.86, 8.24], [4.81, 4.76, 8.22], [6.12, 2.97, 8.17], [3.1, 2.47, 9.42], [4.67, 8.11, 9.07], [6.15, 1.51, 9.96], [4.7, 11.54, 9.91], [1.53, 7.47, 10.09], [1.6, 10.56, 11.04], [0.04, 4.65, 11.14], [0.13, 7.81, 11.79], [3.22, 3.84, 12.26], [3.15, 7.02, 12.9], [4.69, 1.05, 13.02], [4.6, 4.17, 13.97], [1.68, 0.13, 14.02], [3.05, 10.13, 14.04], [0.0, 9.36, 14.9], [1.55, 3.48, 14.9], [3.05, 8.58, 15.76], [1.68, 6.84, 15.78], [4.6, 2.8, 15.83], [4.69, 5.92, 16.78], [3.15, 11.69, 16.9], [3.22, 3.13, 17.54], [0.13, 10.9, 18.01], [0.05, 2.34, 18.65], [1.6, 8.11, 18.77], [1.51, 11.23, 19.72], [4.77, 7.19, 19.77], [6.15, 5.45, 19.79], [3.1, 4.68, 20.65], [4.64, 10.55, 20.65], [6.15, 3.91, 21.51], [4.77, 2.16, 21.53], [1.51, 9.87, 21.58], [1.6, 1.24, 22.53], [0.05, 7.02, 22.65], [0.13, 10.2, 23.29], [3.2, 6.22, 23.55], [3.1, 9.38, 24.55], [4.76, 3.39, 24.57], [4.49, 6.51, 25.28], [1.77, 2.43, 25.45], [3.12, 0.73, 25.34], [0.01, 11.66, 26.56], [1.52, 5.54, 26.19], [3.15, 10.23, 28.18], [1.52, 8.96, 27.67], [5.86, 3.66, 28.22], [5.03, 7.41, 28.18], [2.92, 1.87, 28.36], [2.82, 5.44, 28.96], [4.4, 0.78, 41.46], [5.95, 2.34, 41.16], [5.95, 11.17, 40.45], [4.4, 3.64, 40.01], [4.4, 1.39, 39.28], [4.4, 10.86, 38.71], [5.95, 3.32, 38.23], [5.95, 0.34, 37.31], [4.4, 2.03, 36.96], [4.4, 10.17, 36.28], [4.4, 0.69, 35.6], [5.95, 2.37, 35.24], [5.95, 11.18, 34.29], [4.39, 3.64, 33.93], [4.41, 1.36, 33.26], [4.42, 10.86, 32.53], [5.94, 3.29, 32.24], [5.99, 0.32, 31.26], [4.41, 2.06, 31.04], [4.39, 10.19, 30.18], [4.4, 6.65, 41.46], [5.95, 8.21, 41.16], [5.95, 5.29, 40.45], [4.4, 9.51, 40.01], [4.4, 7.26, 39.28], [4.4, 4.99, 38.71], [5.95, 9.19, 38.23], [5.95, 6.21, 37.31], [4.4, 7.9, 36.96], [4.4, 4.3, 36.28], [4.4, 6.57, 35.6], [5.95, 8.25, 35.23], [5.94, 5.31, 34.3], [4.4, 9.51, 33.91], [4.4, 7.25, 33.27], [4.38, 4.99, 32.52], [5.95, 9.17, 32.13], [5.94, 6.18, 31.37], [4.39, 7.94, 31.05], [4.51, 4.2, 30.14], [1.31, 0.78, 41.46], [2.85, 2.34, 41.16], [2.86, 11.17, 40.45], [1.31, 3.64, 40.01], [1.31, 1.39, 39.28], [1.31, 10.86, 38.71], [2.86, 3.32, 38.23], [2.86, 0.34, 37.31], [1.31, 2.03, 36.96], [1.31, 10.17, 36.28], [1.31, 0.69, 35.6], [2.86, 2.37, 35.23], [2.85, 11.17, 34.29], [1.32, 3.64, 33.93], [1.31, 1.37, 33.26], [1.31, 10.86, 32.51], [2.85, 3.31, 32.18], [2.88, 0.34, 31.37], [1.3, 2.08, 31.01], [1.39, 10.01, 29.99], [1.31, 6.65, 41.46], [2.85, 8.21, 41.16], [2.86, 5.29, 40.45], [1.31, 9.51, 40.01], [1.31, 7.26, 39.28], [1.31, 4.99, 38.71], [2.86, 9.19, 38.23], [2.86, 6.21, 37.31], [1.31, 7.9, 36.96], [1.31, 4.3, 36.28], [1.31, 6.57, 35.6], [2.85, 8.25, 35.22], [2.85, 5.32, 34.28], [1.3, 9.51, 33.91], [1.3, 7.25, 33.26], [1.32, 4.99, 32.52], [2.84, 9.19, 32.16], [2.85, 6.26, 31.27], [1.29, 7.94, 30.98], [1.12, 4.21, 30.05]], "relaxed_positions_A": [[0.3, 8.52, 6.54], [0.13, 11.53, 7.25], [1.53, 5.77, 7.27], [1.63, 8.86, 8.24], [4.81, 4.76, 8.22], [6.12, 2.97, 8.17], [3.1, 2.47, 9.42], [4.67, 8.11, 9.07], [6.15, 1.51, 9.96], [4.7, 11.54, 9.91], [1.53, 7.47, 10.09], [1.6, 10.56, 11.04], [0.04, 4.65, 11.14], [0.13, 7.81, 11.79], [3.22, 3.84, 12.26], [3.15, 7.02, 12.9], [4.69, 1.05, 13.02], [4.6, 4.17, 13.97], [1.68, 0.13, 14.02], [3.05, 10.13, 14.04], [0.0, 9.36, 14.9], [1.55, 3.48, 14.9], [3.05, 8.58, 15.76], [1.68, 6.84, 15.78], [4.6, 2.8, 15.83], [4.69, 5.92, 16.78], [3.15, 11.69, 16.9], [3.22, 3.13, 17.54], [0.13, 10.9, 18.01], [0.05, 2.34, 18.65], [1.6, 8.11, 18.77], [1.51, 11.23, 19.72], [4.77, 7.19, 19.77], [6.15, 5.45, 19.79], [3.1, 4.68, 20.65], [4.64, 10.55, 20.65], [6.15, 3.91, 21.51], [4.77, 2.16, 21.53], [1.51, 9.87, 21.58], [1.6, 1.24, 22.53], [0.05, 7.02, 22.65], [0.13, 10.2, 23.29], [3.22, 6.27, 23.62], [3.08, 9.38, 24.63], [4.72, 3.43, 24.52], [4.53, 6.54, 25.36], [1.75, 2.5, 25.41], [3.06, 0.78, 25.33], [-0.1, 11.76, 26.21], [1.58, 5.5, 26.21], [3.51, 10.07, 28.09], [1.42, 9.45, 27.79], [5.87, 3.55, 28.27], [5.25, 7.28, 28.27], [2.87, 1.77, 28.33], [2.82, 5.43, 29.04], [4.44, 0.77, 41.56], [5.99, 2.33, 41.26], [5.99, 11.15, 40.55], [4.44, 3.63, 40.11], [4.44, 1.38, 39.38], [4.44, 10.85, 38.81], [5.99, 3.3, 38.33], [5.99, 0.33, 37.41], [4.44, 2.02, 37.06], [4.44, 10.16, 36.38], [4.44, 0.69, 35.69], [5.99, 2.37, 35.32], [6.0, 11.18, 34.39], [4.43, 3.64, 34.01], [4.45, 1.36, 33.32], [4.47, 10.84, 32.64], [5.99, 3.27, 32.31], [6.01, 0.28, 31.37], [4.44, 2.05, 31.1], [4.37, 10.11, 30.27], [4.44, 6.64, 41.56], [5.99, 8.2, 41.26], [5.99, 5.28, 40.55], [4.44, 9.5, 40.11], [4.44, 7.25, 39.38], [4.44, 4.98, 38.81], [5.99, 9.18, 38.33], [5.99, 6.2, 37.41], [4.44, 7.89, 37.06], [4.44, 4.29, 36.38], [4.44, 6.56, 35.69], [5.99, 8.24, 35.32], [5.99, 5.3, 34.37], [4.45, 9.51, 34.02], [4.45, 7.24, 33.34], [4.42, 4.97, 32.6], [6.01, 9.17, 32.26], [5.99, 6.15, 31.45], [4.46, 7.94, 31.1], [4.57, 4.16, 30.21], [1.35, 0.77, 41.56], [2.9, 2.33, 41.26], [2.9, 11.15, 40.55], [1.35, 3.63, 40.11], [1.35, 1.38, 39.38], [1.35, 10.85, 38.81], [2.9, 3.3, 38.33], [2.9, 0.33, 37.41], [1.35, 2.02, 37.06], [1.35, 10.16, 36.38], [1.35, 0.69, 35.69], [2.9, 2.37, 35.31], [2.9, 11.18, 34.39], [1.36, 3.64, 34.01], [1.35, 1.36, 33.31], [1.35, 10.84, 32.61], [2.89, 3.3, 32.27], [2.9, 0.31, 31.45], [1.36, 2.05, 31.07], [1.4, 9.97, 30.1], [1.35, 6.64, 41.56], [2.9, 8.2, 41.26], [2.9, 5.28, 40.55], [1.35, 9.5, 40.11], [1.35, 7.25, 39.38], [1.35, 4.98, 38.81], [2.9, 9.18, 38.33], [2.9, 6.2, 37.41], [1.35, 7.89, 37.06], [1.35, 4.29, 36.38], [1.35, 6.56, 35.69], [2.89, 8.24, 35.31], [2.89, 5.31, 34.38], [1.35, 9.51, 34.01], [1.34, 7.24, 33.32], [1.37, 4.97, 32.59], [2.91, 9.17, 32.27], [2.9, 6.23, 31.36], [1.34, 7.96, 31.06], [1.12, 4.14, 30.14]], "largest_force_eV_per_A": 0.041}, "notes_on_the_results": {"warnings": ["The Fermi level has reached r²SCAN's own valence band, whose carriers hold it back, so the barriers are less sure. The edges are read just behind the relaxed atoms.", "The joined cell has rearranged, moving an atom of P in Ba₃P₄ by 2.3 Å, and another search could end elsewhere.", "The crystals have begun to react or mix, and the values include that. These atoms have lost at least half of their shortest bonds to their own crystal, and are bonded to the other: 3 P of Ba₃P₄ (from P to Mo).", "Alone, the slab of Ba₃P₄ has rearranged, moving an atom of P by 3.2 Å. Its bare levels are that slab's, and the work is measured against it."]}, "run_times": ["structure search with the learned potential PET-MAD and D3 (136 atoms): 518 s on 16 vCPUs (AMD EPYC).", "r²SCAN+rVV10 potentials and edges of a bulk crystal in our DFT code (14 atoms): 18 s on 16 vCPUs (Intel Xeon).", "HSE06 band edges of a bulk crystal in our DFT code (14 atoms): 19 s on 16 vCPUs (AMD EPYC).", "r²SCAN+rVV10 relaxation of a slab in our DFT code, 7 runs (56 to 136 atoms): 86 to 942 s each on 16 vCPUs (Intel Xeon).", "r²SCAN+rVV10 single point of a slab in our DFT code, 3 runs (136 atoms): 138 to 153 s each on 60 vCPUs (Intel Xeon).", "r²SCAN+rVV10 single point of a slab in our DFT code, 4 runs (56 to 80 atoms): 87 to 272 s each on 16 vCPUs (Intel Xeon)."]}